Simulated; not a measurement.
{"material": "P-3m1 Hf₂N₂S(0001) on R3m MoS₂(0001)", "family": "junctions of semiconductors and insulators", "design": {"substrate": "MoS2 R3m", "film": "Hf2N2S", "fit": 1}, "method": "One abrupt interface between two stoichiometric slabs in vacuum, at 0 K, with the film strained to the substrate. Each crystal was relaxed beforehand in r²SCAN+rVV10 in VASP. The learned potential PET-MAD ranked its faces and endings, and with D3 chose the arrangement, and but for a ferromagnet set the film's thinning and inner displacements and each slab's far face, which DFT holds as they are. r²SCAN+rVV10 in our DFT code (PAW, 480 eV, dipole correction) relaxed up to 6 Å on each side of the interface, and the same atoms of each slab alone, for up to three pairs of endings. The values are those of the pair with the highest work of separation less what its two cuts cost in the potential. Band edges are those of the unstrained bulk crystals in HSE06, plus any spin–orbit shift from r²SCAN in VASP, lined up by the atoms' potentials in each slab's middle, and followed to the interface along any field there.", "check_against_measurements": {"summary": "The valence offsets were compared with published measurements on 103 pairs, whatever face was measured, and the conduction offsets on 40, many of them derived from measured gaps. They were 0.91 and 0.93 eV off (root mean square). Half of the valence offsets were within 0.38 eV, but 19 missed by over 1 eV, and the worst by 3.9 eV. Sorted afterwards, those with a face that is said to be made neutral by a partly filled plane, or with a warning of a field, did no better than predicting no change, and those with a gap of over 6 eV were about 1.2 eV off. The work and the dipole are unchecked. About a fifth of the library was added after this comparison: most of its magnets, ordered alloys and semimetals, every crystal of over 24 atoms, and those with Pr, Nd or a noble gas.", "properties": {"valence offset": {"bar": "missed, with a mean error in a change of 0.92 eV, against a bar of 0.35 and 1.76 for predicting no change", "least_change_taken_as_resolved": "0.95 eV"}, "conduction offset": {"bar": "missed, with a mean error in a change of 0.70 eV, against a bar of 0.35 and 1.42 for predicting no change", "least_change_taken_as_resolved": "0.95 eV"}}}, "known_limit": "Our DFT code often warns that a k-mesh, which is shifted off Γ, lacks the crystal's symmetry. For 107 bulk crystals with that warning, the HSE06 gaps were within 0.1 eV of VASP's. Its effect on the slabs is untested.", "warnings": ["Nothing tests whether the two crystals would react, or whether this interface could be grown. Other faces, endings or oxygen contents can give very different values."], "substrate": {"formula": "MoS2", "space_group": "R3m", "lattice_lengths_A": [3.178, 3.178, 18.608], "face": "(0001)", "cells_in_the_ending": 1, "outer_planes_before_relaxing": "S, Mo at 1.6 Å", "hse06_gap_eV": 1.41, "spin_orbit_coupling_included": true, "bare_ionisation_energy_eV": 5.74, "bare_electron_affinity_eV": 4.33}, "film": {"formula": "Hf2N2S", "space_group": "P-3m1", "lattice_lengths_A": [3.571, 3.571, 6.394], "face": "(0001)", "cells_in_the_ending": 1, "outer_planes_before_relaxing": "N, Hf at 0.4 Å, S at 2.3 Å", "hse06_gap_eV": 1.75, "spin_orbit_coupling_included": true, "bare_ionisation_energy_eV": 6.03, "bare_electron_affinity_eV": 4.28}, "fit": "3 cells of Hf₂N₂S(0001) on 4 of MoS₂(0001), with [01-10] along [1-210], in 35.0 Å² and 108 atoms; the film is strained by +2.8% and +2.8% in the plane and −1.7% along its normal", "values": {"valence_offset_eV": -0.21, "conduction_offset_eV": 0.13, "work_of_separation_J_per_m2": 0.37, "shortest_distance_across_A": 3.06, "interface_dipole_eV": 0.09, "alignment": "between types I and II, as the two conduction edges are nearly level"}, "standard_errors": {}, "definitions": {"valence_offset_eV": "The film's valence edge less the substrate's.", "conduction_offset_eV": "The film's conduction edge less the substrate's.", "work_of_separation_J_per_m2": "The energy to part the interface into two relaxed slabs, with the film still strained.", "shortest_distance_across_A": "The shortest distance between an atom of the substrate and one of the film.", "interface_dipole_eV": "How far joining raises the film's levels against the substrate's, from where a common vacuum level puts them."}, "search": ["the learned potential PET-MAD, with D3's dispersion, relaxed 32 placings, and has a work of separation of 0.45 J/m² for this one", "MoS₂ ends, before relaxing and in one cell of its face, in S, Mo at 1.6 Å", "Hf₂N₂S ends, before relaxing and in one cell of its face, in N, Hf at 0.4 Å, S at 2.3 Å"], "other_endings": [], "bonding": "shortest distance across 3.06 Å (N–S, the film's atom first); contacts within 1.17 times their covalent radii and 0.7 Å of both atoms' shortest: none", "structure": {"cell_A": [[6.355, 0.0, 0.0], [-3.178, 5.504, 0.0], [0.0, 0.0, 61.44]], "symbols": "S Mo S S Mo S S Mo S S Mo S S Mo S S Mo S S Mo S S Mo S S Mo S S Mo S S Mo S S Mo S S Mo S S Mo S S Mo S S Mo S N Hf S Hf N N Hf S Hf N N Hf S Hf N N Hf S Hf N N Hf S Hf N N Hf S Hf N N Hf S Hf N N Hf S Hf N N Hf S Hf N N Hf S Hf N N Hf S Hf N N Hf S Hf N", "substrate_atoms": 48, "positions_from_the_learned_potential_A": [[1.59, 0.93, 6.76], [1.59, 2.76, 8.31], [1.59, 0.93, 9.87], [-0.0, 0.0, 12.9], [-0.0, 1.83, 14.46], [0.0, 0.0, 16.01], [-0.0, 1.83, 19.1], [1.59, 0.92, 20.66], [0.0, 1.83, 22.21], [1.61, 0.91, 25.24], [1.59, 2.75, 26.79], [1.62, 0.9, 28.36], [-0.0, 3.68, 6.76], [3.18, 0.01, 8.31], [-0.0, 3.68, 9.87], [4.77, 2.75, 12.9], [-1.59, 4.59, 14.46], [-1.59, 2.75, 16.01], [-1.59, 4.59, 19.1], [-0.0, 3.67, 20.66], [-1.59, 4.59, 22.21], [0.01, 3.68, 25.23], [3.2, 0.0, 26.79], [0.01, 3.68, 28.34], [4.76, 0.93, 6.76], [-1.59, 2.76, 8.31], [4.76, 0.93, 9.87], [3.18, 0.0, 12.9], [3.18, 1.83, 14.46], [3.18, 0.0, 16.01], [3.18, 1.83, 19.1], [4.77, 0.92, 20.66], [3.18, 1.83, 22.21], [4.79, 0.93, 25.24], [-1.58, 2.77, 26.79], [4.8, 0.94, 28.32], [3.18, 3.68, 6.76], [-0.0, 0.01, 8.31], [3.18, 3.68, 9.87], [1.59, 2.75, 12.9], [1.59, 4.59, 14.46], [1.59, 2.75, 16.01], [1.59, 4.59, 19.1], [3.18, 3.67, 20.66], [1.59, 4.59, 22.21], [3.18, 3.67, 25.23], [0.02, 0.0, 26.8], [3.16, 3.67, 28.33], [1.93, 0.51, 54.68], [0.87, 2.34, 54.19], [2.99, 2.34, 52.32], [1.93, 0.51, 50.46], [0.87, 2.35, 50.04], [1.93, 0.51, 48.33], [0.87, 2.35, 47.92], [2.99, 2.34, 46.04], [1.93, 0.51, 44.17], [0.87, 2.35, 43.75], [1.93, 0.51, 42.04], [0.87, 2.35, 41.63], [2.99, 2.34, 39.76], [1.93, 0.51, 37.88], [0.87, 2.35, 37.47], [1.93, 0.51, 35.77], [0.87, 2.35, 35.35], [2.99, 2.34, 33.48], [1.92, 0.52, 31.58], [0.86, 2.37, 31.16], [-1.25, 2.34, 54.68], [-2.31, 4.17, 54.19], [-0.18, 4.18, 52.32], [-1.25, 2.35, 50.46], [-2.31, 4.18, 50.04], [-1.25, 2.35, 48.33], [-2.31, 4.18, 47.92], [-0.19, 4.18, 46.04], [-1.25, 2.35, 44.17], [-2.31, 4.18, 43.75], [-1.25, 2.35, 42.04], [-2.31, 4.18, 41.63], [-0.19, 4.18, 39.76], [-1.25, 2.35, 37.88], [-2.31, 4.18, 37.47], [-1.25, 2.34, 35.77], [-2.31, 4.18, 35.35], [-0.18, 4.16, 33.5], [-1.25, 2.37, 31.63], [-2.29, 4.19, 31.15], [1.93, 4.18, 54.68], [4.04, 0.5, 54.19], [-0.18, 0.51, 52.32], [1.93, 4.18, 50.46], [4.05, 0.51, 50.04], [1.93, 4.18, 48.33], [4.05, 0.51, 47.92], [-0.19, 0.51, 46.04], [1.93, 4.18, 44.17], [4.05, 0.51, 43.75], [1.93, 4.18, 42.04], [4.05, 0.51, 41.63], [-0.19, 0.51, 39.76], [1.93, 4.18, 37.88], [4.05, 0.51, 37.47], [1.93, 4.18, 35.77], [4.05, 0.51, 35.35], [-0.18, 0.5, 33.48], [1.92, 4.18, 31.63], [4.03, 0.5, 31.18]], "relaxed_positions_A": [[1.59, 0.93, 6.76], [1.59, 2.76, 8.31], [1.59, 0.93, 9.87], [0.0, 0.0, 12.9], [0.0, 1.83, 14.46], [0.0, 0.0, 16.01], [0.0, 1.83, 19.1], [1.59, 0.92, 20.66], [0.0, 1.83, 22.21], [1.6, 0.92, 25.22], [1.59, 2.75, 26.77], [1.62, 0.91, 28.35], [-0.0, 3.68, 6.76], [3.18, 0.01, 8.31], [-0.0, 3.68, 9.87], [4.77, 2.75, 12.9], [-1.59, 4.59, 14.46], [-1.59, 2.75, 16.01], [-1.59, 4.59, 19.1], [0.0, 3.67, 20.66], [-1.59, 4.59, 22.21], [0.01, 3.68, 25.22], [3.2, 0.01, 26.77], [0.01, 3.69, 28.32], [4.76, 0.93, 6.76], [-1.59, 2.76, 8.31], [4.76, 0.93, 9.87], [3.18, 0.0, 12.9], [3.18, 1.83, 14.46], [3.18, 0.0, 16.01], [3.18, 1.83, 19.1], [4.77, 0.92, 20.66], [3.18, 1.83, 22.21], [4.79, 0.93, 25.22], [-1.58, 2.77, 26.76], [4.79, 0.94, 28.31], [3.18, 3.68, 6.76], [-0.0, 0.01, 8.31], [3.18, 3.68, 9.87], [1.59, 2.75, 12.9], [1.59, 4.59, 14.46], [1.59, 2.75, 16.01], [1.59, 4.59, 19.1], [3.18, 3.67, 20.66], [1.59, 4.59, 22.21], [3.18, 3.68, 25.22], [0.02, 0.01, 26.77], [3.16, 3.67, 28.32], [1.93, 0.5, 54.76], [0.87, 2.33, 54.27], [2.99, 2.34, 52.4], [1.93, 0.51, 50.54], [0.87, 2.34, 50.12], [1.93, 0.51, 48.41], [0.87, 2.34, 48.0], [2.99, 2.34, 46.12], [1.93, 0.51, 44.25], [0.87, 2.34, 43.83], [1.93, 0.51, 42.13], [0.87, 2.34, 41.71], [2.99, 2.34, 39.84], [1.93, 0.51, 37.96], [0.87, 2.34, 37.55], [1.93, 0.51, 35.85], [0.87, 2.34, 35.43], [2.99, 2.34, 33.56], [1.93, 0.5, 31.66], [0.86, 2.36, 31.23], [-1.25, 2.34, 54.76], [-2.31, 4.17, 54.27], [-0.18, 4.17, 52.4], [-1.25, 2.34, 50.54], [-2.31, 4.18, 50.12], [-1.24, 2.34, 48.41], [-2.3, 4.17, 48.0], [-0.19, 4.17, 46.12], [-1.25, 2.34, 44.25], [-2.31, 4.18, 43.83], [-1.24, 2.34, 42.13], [-2.3, 4.17, 41.71], [-0.19, 4.17, 39.84], [-1.25, 2.34, 37.96], [-2.31, 4.18, 37.55], [-1.25, 2.34, 35.85], [-2.31, 4.18, 35.43], [-0.19, 4.17, 33.56], [-1.24, 2.35, 31.72], [-2.29, 4.17, 31.23], [1.93, 4.17, 54.76], [4.05, 0.5, 54.27], [-0.18, 0.5, 52.4], [1.93, 4.17, 50.54], [4.05, 0.51, 50.12], [1.93, 4.17, 48.41], [4.05, 0.51, 48.0], [-0.19, 0.5, 46.12], [1.93, 4.17, 44.25], [4.05, 0.51, 43.83], [1.93, 4.17, 42.13], [4.05, 0.51, 41.71], [-0.19, 0.5, 39.84], [1.93, 4.17, 37.96], [4.05, 0.51, 37.55], [1.93, 4.18, 35.85], [4.05, 0.51, 35.43], [-0.18, 0.5, 33.56], [1.92, 4.17, 31.71], [4.04, 0.49, 31.24]], "largest_force_eV_per_A": 0.06}, "notes_on_the_results": {"warnings": ["In the slab of Hf₂N₂S, the elements' potentials have shifted from the bulk's by amounts that differ by 0.27 eV, and their mean places its edges."]}, "run_times": ["structure search with the learned potential PET-MAD and D3 (108 atoms): 141 s on 16 vCPUs (AMD EPYC).", "r²SCAN+rVV10 potentials and edges of a bulk crystal in our DFT code, 2 runs (3 to 5 atoms): 5 to 9 s each on 16 vCPUs (AMD EPYC).", "HSE06 band edges of a bulk crystal in our DFT code, 2 runs (3 to 5 atoms): 7 to 17 s each on 16 vCPUs (AMD EPYC).", "r²SCAN+rVV10 relaxation of a slab in our DFT code, 3 runs (48 to 108 atoms): 41 to 469 s each on 16 vCPUs (AMD EPYC, Intel Xeon).", "r²SCAN+rVV10 single point of a slab in our DFT code, 3 runs (48 to 108 atoms): 33 to 130 s each on 16 vCPUs (AMD EPYC, Intel Xeon)."]}